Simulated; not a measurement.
{"material": "P-4m2 AlGaAs₂(100) [zincblende (110)] on Pnma YScO₃(001)", "family": "junctions of semiconductors and insulators", "design": {"substrate": "YScO3", "film": "AlGaAs2", "fit": 1}, "method": "One abrupt interface between two stoichiometric slabs in vacuum, at 0 K, with the film strained to the substrate. Indices are on the axes of each space group's standard setting. Each crystal was relaxed beforehand in r²SCAN+rVV10 in VASP. The learned potential PET-MAD ranked its faces and endings, and with D3 chose the arrangement, and but for magnetic metals and some other magnets set the film's thinning and inner displacements and each slab's far face, which DFT holds as they are. r²SCAN+rVV10 in our DFT code (PAW, 480 eV, dipole correction) relaxed up to 6 Å on each side of the interface, and the same atoms of each slab alone, for up to three pairs of endings. The values are those of the pair with the highest work of separation less the cost of its two cuts, which is the potential's less what the bare slabs gain in DFT. Band edges are those of the unstrained bulk crystals in HSE06, plus any spin–orbit shift from r²SCAN in VASP, lined up by the atoms' potentials in each slab's middle, and followed to the interface along any field there.", "check_against_measurements": {"summary": "The valence offsets were compared with published measurements on 103 pairs, whatever face was measured, and the conduction offsets on 40, many of them derived from measured gaps. They were 0.91 and 0.93 eV off (root mean square). Half of the valence offsets were within 0.38 eV, but 19 missed by over 1 eV, and the worst by 3.9 eV. Sorted afterwards, those with a face that is said to be made neutral by a partly filled plane, or with a warning of a field, did no better than predicting no change, and those with a gap of over 6 eV were about 1.2 eV off. The work and the dipole are unchecked. About a fifth of the library was added after this comparison: most of its magnets, ordered alloys and semimetals, every crystal of over 24 atoms, and those with Pr, Nd or a noble gas.", "properties": {"valence offset": {"bar": "missed, with a mean error in a change of 0.92 eV, against a bar of 0.35 and 1.76 for predicting no change", "least_change_taken_as_resolved": "0.95 eV"}, "conduction offset": {"bar": "missed, with a mean error in a change of 0.70 eV, against a bar of 0.35 and 1.42 for predicting no change", "least_change_taken_as_resolved": "0.95 eV"}}}, "warnings": ["Under this face, AlGaAs₂'s ordered cell has planes with unlike shares of Ga and Al, where a random alloy's are alike. So its bare levels and the values belong to this ordering and ending, and needn't be the alloy's.", "AlGaAs₂ is a small ordered cell, which stands for a crystal whose mixed atoms are usually disordered. Its gap and band edges may differ from a random one's by a few tenths of an eV.", "Nothing tests how far the two crystals would react in time, or whether this interface could be grown. Other faces, endings or oxygen contents can give very different values."], "substrate": {"formula": "YScO3", "space_group": "Pnma", "lattice_lengths_A": [5.715, 7.888, 5.417], "face": "(001)", "cells_in_the_ending": 1, "outer_planes_before_relaxing": "O₂, O at 0.3 Å, Y₂Sc₂ at 1.0 Å, O at 1.7 Å", "on_the_relaxed_bare_face": "each element's outermost atom lies at a depth of 0.0 Å for O, 0.7 Å for Y and 0.8 Å for Sc", "hse06_gap_eV": 6.3, "r2scan_rvv10_gap_without_spin_orbit_coupling_eV": 5.03, "spin_orbit_coupling_included": true, "bare_ionisation_energy_eV": 6.72, "bare_electron_affinity_eV": 0.42}, "film": {"formula": "AlGaAs2", "space_group": "P-4m2", "lattice_lengths_A": [3.996, 3.996, 5.672], "face": "(100)", "cells_in_the_ending": 1, "outer_planes_before_relaxing": "AlAs, GaAs at 2.0 Å", "on_the_relaxed_bare_face": "each element's outermost atom lies at a depth of 0.0 Å for As, 0.7 Å for Al and 2.1 Å for Ga", "note": "The lattice lengths are the unstrained crystal's, and the bare levels the strained film's.", "hse06_gap_eV": 1.75, "r2scan_rvv10_gap_without_spin_orbit_coupling_eV": 1.46, "spin_orbit_coupling_included": true, "bare_ionisation_energy_eV": 5.4, "bare_electron_affinity_eV": 3.65}, "fit": "2 cells of AlGaAs₂(100) on 1 of YScO₃(001), with [001] along [100], in 45.1 Å² and 118 atoms; the film is strained by +0.8% and −1.3% in the plane and +0.0% along its normal", "values": {"valence_offset_eV": 2.86, "conduction_offset_eV": -1.69, "work_of_separation_J_per_m2": 2.04, "shortest_distance_across_A": 1.83, "interface_dipole_eV": 1.54, "alignment": "straddling (type I), with the lower conduction edge in AlGaAs₂ and the higher valence edge in AlGaAs₂"}, "standard_errors": {}, "definitions": {"valence_offset_eV": "The film's valence edge less the substrate's.", "conduction_offset_eV": "The film's conduction edge less the substrate's.", "work_of_separation_J_per_m2": "The energy to part the interface into two relaxed slabs, with the film still strained.", "shortest_distance_across_A": "The shortest distance between an atom of the substrate and one of the film.", "interface_dipole_eV": "How far joining raises the film's levels against the substrate's, from where a common vacuum level puts them."}, "search": ["the learned potential PET-MAD, with D3's dispersion, relaxed 32 placings of 2 pairs of endings, and has a work of separation of 2.14 J/m² for this one", "YScO₃ ends, before relaxing and in one cell of its face, in O₂, O at 0.3 Å, Y₂Sc₂ at 1.0 Å, O at 1.7 Å", "AlGaAs₂ ends, before relaxing and in one cell of its face, in AlAs, GaAs at 2.0 Å", "AlGaAs₂'s indices are on its ordered cell's axes, and its (100) is the (110) face of its parent zincblende"], "other_endings": ["in the same DFT with AlGaAs₂ ending in GaAs, AlAs at 2.0 Å, which ranks 0.58 J/m² behind: valence offset +2.54 eV, conduction offset −2.01 eV, dipole +1.31 eV and work of separation 1.46 J/m², with a bare ionisation energy of 5.49 eV for AlGaAs₂ and Ga–O nearest across (its joined cell's furthest atom, of O, moved 0.60 Å)"], "bonding": "shortest distance across 1.83 Å (Al–O, the film's atom first); contacts within 1.17 times their covalent radii and 0.7 Å of both atoms' shortest: Al–O 6.7 per nm² at 1.83–1.84 Å, As–Sc 4.4 per nm² at 2.76 Å, As–Y 8.9 per nm² at 3.16–3.21 Å", "structure": {"cell_A": [[5.715, 0.0, 0.0], [0.0, 7.888, 0.0], [0.0, 0.0, 56.0]], "symbols": "O O O Y Sc Sc Y O O O O O O Y Sc Sc Y O O O O O O Y Sc Sc Y O O O O O O Y Sc Sc Y O O O O O O Y Sc Sc Y O O O O O O Y Sc Sc Y O O O O O O Y Sc Sc Y O O O Ga As Al As Ga As Al As Ga As Al As Ga As Al As Ga As Al As Ga As Al As Ga As Al As Ga As Al As Ga As Al As Ga As Al As Ga As Al As Ga As Al As", "substrate_atoms": 70, "positions_from_the_learned_potential_A": [[2.09, 3.76, 7.26], [2.09, 0.18, 7.26], [0.33, 5.92, 7.53], [3.08, 1.97, 8.0], [0.22, 7.85, 8.05], [0.22, 3.98, 8.05], [2.61, 5.92, 8.03], [5.35, 1.97, 8.3], [4.06, 4.49, 9.12], [4.07, 7.34, 9.12], [1.08, 4.36, 9.81], [1.09, 7.46, 9.81], [2.53, 1.97, 10.08], [5.36, 5.91, 10.59], [2.9, 7.87, 10.75], [2.9, 3.96, 10.75], [0.38, 1.97, 10.86], [3.2, 5.92, 11.45], [4.61, 3.38, 11.79], [4.61, 0.57, 11.79], [1.76, 3.41, 12.43], [1.76, 0.53, 12.43], [0.33, 5.92, 12.75], [3.22, 1.97, 13.35], [0.0, 0.0, 13.45], [0.0, 3.94, 13.45], [2.49, 5.92, 13.55], [5.39, 1.97, 14.15], [3.96, 4.48, 14.48], [3.96, 7.36, 14.48], [1.1, 4.48, 15.13], [1.1, 7.36, 15.13], [2.53, 1.97, 15.46], [5.35, 5.92, 16.06], [2.86, 0.0, 16.16], [2.86, 3.94, 16.16], [0.36, 1.97, 16.26], [3.18, 5.92, 16.86], [4.61, 3.41, 17.18], [4.61, 0.53, 17.18], [1.76, 3.41, 17.84], [1.76, 0.53, 17.84], [0.33, 5.92, 18.17], [3.22, 1.97, 18.76], [0.0, 0.0, 18.87], [0.0, 3.94, 18.87], [2.49, 5.92, 18.97], [5.39, 1.97, 19.57], [3.96, 4.48, 19.89], [3.96, 7.36, 19.89], [1.15, 4.47, 20.54], [1.14, 7.36, 20.54], [2.55, 1.97, 20.9], [5.35, 5.91, 21.43], [2.88, 0.02, 21.6], [2.88, 3.92, 21.61], [0.39, 1.98, 21.61], [3.17, 5.92, 22.31], [4.77, 3.57, 22.41], [4.75, 0.4, 22.41], [1.78, 3.4, 23.38], [1.76, 0.55, 23.37], [0.33, 5.92, 23.63], [2.67, 1.95, 24.8], [5.55, 7.89, 24.16], [5.56, 3.96, 24.17], [2.47, 5.92, 24.38], [4.92, 1.98, 24.92], [4.05, 4.65, 25.31], [4.02, 7.23, 25.3], [2.89, 3.92, 48.04], [4.08, 5.89, 48.74], [5.32, 5.89, 46.61], [1.04, 3.92, 46.49], [2.49, 3.92, 44.49], [3.95, 5.89, 44.54], [5.33, 5.89, 42.52], [1.05, 3.92, 42.52], [2.47, 3.94, 40.52], [3.92, 5.91, 40.52], [5.33, 5.89, 38.52], [1.05, 3.92, 38.52], [2.47, 3.94, 36.52], [3.92, 5.91, 36.52], [5.33, 5.89, 34.52], [1.05, 3.92, 34.52], [2.47, 3.94, 32.52], [3.92, 5.91, 32.52], [5.36, 5.91, 30.54], [1.04, 3.92, 30.55], [2.48, 3.97, 28.58], [3.92, 5.91, 28.59], [4.82, 5.95, 26.34], [1.12, 4.03, 26.61], [2.89, 7.86, 48.04], [4.08, 1.94, 48.74], [5.32, 1.95, 46.61], [1.04, 7.86, 46.49], [2.49, 7.87, 44.49], [3.95, 1.95, 44.54], [5.33, 1.95, 42.52], [1.05, 7.86, 42.52], [2.47, 7.88, 40.52], [3.92, 1.97, 40.52], [5.33, 1.95, 38.52], [1.05, 7.86, 38.52], [2.47, 7.88, 36.52], [3.92, 1.97, 36.52], [5.33, 1.95, 34.52], [1.05, 7.86, 34.52], [2.47, 7.88, 32.52], [3.92, 1.97, 32.52], [5.3, 1.97, 30.5], [1.04, 0.01, 30.55], [2.48, 7.85, 28.58], [3.88, 1.96, 28.48], [5.52, 1.98, 26.64], [1.1, 7.8, 26.61]], "relaxed_positions_A": [[2.09, 3.76, 7.26], [2.09, 0.18, 7.26], [0.33, 5.92, 7.53], [3.08, 1.97, 8.0], [0.22, 7.85, 8.05], [0.22, 3.98, 8.05], [2.61, 5.92, 8.03], [5.35, 1.97, 8.3], [4.06, 4.49, 9.12], [4.07, 7.34, 9.12], [1.08, 4.36, 9.81], [1.09, 7.46, 9.81], [2.53, 1.97, 10.08], [5.36, 5.91, 10.59], [2.9, 7.87, 10.75], [2.9, 3.96, 10.75], [0.38, 1.97, 10.86], [3.2, 5.92, 11.45], [4.61, 3.38, 11.79], [4.61, 0.57, 11.79], [1.76, 3.41, 12.43], [1.76, 0.53, 12.43], [0.33, 5.92, 12.75], [3.22, 1.97, 13.35], [0.0, 0.0, 13.45], [0.0, 3.94, 13.45], [2.49, 5.92, 13.55], [5.39, 1.97, 14.15], [3.96, 4.48, 14.48], [3.96, 7.36, 14.48], [1.1, 4.48, 15.13], [1.1, 7.36, 15.13], [2.53, 1.97, 15.46], [5.35, 5.92, 16.06], [2.86, 0.0, 16.16], [2.86, 3.94, 16.16], [0.36, 1.97, 16.26], [3.18, 5.92, 16.86], [4.61, 3.41, 17.18], [4.61, 0.53, 17.18], [1.76, 3.41, 17.84], [1.76, 0.53, 17.84], [0.33, 5.92, 18.17], [3.22, 1.97, 18.76], [0.0, 0.0, 18.87], [0.0, 3.94, 18.87], [2.49, 5.92, 18.97], [5.39, 1.97, 19.57], [3.96, 4.48, 19.89], [3.96, 7.36, 19.89], [1.14, 4.47, 20.53], [1.14, 7.36, 20.53], [2.55, 1.97, 20.89], [5.34, 5.92, 21.44], [2.88, 0.02, 21.61], [2.88, 3.93, 21.61], [0.4, 1.98, 21.62], [3.16, 5.92, 22.3], [4.76, 3.57, 22.4], [4.76, 0.38, 22.4], [1.76, 3.38, 23.35], [1.76, 0.56, 23.35], [0.32, 5.92, 23.62], [2.67, 1.97, 24.8], [5.55, 7.89, 24.16], [5.55, 3.95, 24.16], [2.47, 5.92, 24.39], [4.92, 1.98, 24.91], [4.03, 4.64, 25.3], [4.03, 7.21, 25.29], [2.89, 3.92, 48.05], [4.07, 5.89, 48.76], [5.31, 5.9, 46.63], [1.03, 3.93, 46.51], [2.49, 3.93, 44.51], [3.94, 5.9, 44.56], [5.32, 5.9, 42.54], [1.04, 3.93, 42.54], [2.47, 3.94, 40.54], [3.91, 5.92, 40.54], [5.32, 5.9, 38.54], [1.04, 3.93, 38.54], [2.47, 3.94, 36.54], [3.91, 5.92, 36.54], [5.32, 5.9, 34.54], [1.04, 3.93, 34.54], [2.47, 3.94, 32.54], [3.91, 5.92, 32.54], [5.35, 5.91, 30.56], [1.04, 3.93, 30.56], [2.48, 3.98, 28.6], [3.92, 5.92, 28.59], [4.84, 5.92, 26.34], [1.11, 4.04, 26.61], [2.89, 7.87, 48.05], [4.07, 1.95, 48.76], [5.31, 1.95, 46.63], [1.03, 7.87, 46.51], [2.49, 7.87, 44.51], [3.94, 1.96, 44.56], [5.32, 1.96, 42.54], [1.04, 7.87, 42.54], [2.47, 7.89, 40.54], [3.91, 1.97, 40.54], [5.32, 1.96, 38.54], [1.04, 7.87, 38.54], [2.47, 7.89, 36.54], [3.91, 1.97, 36.54], [5.32, 1.96, 34.54], [1.04, 7.87, 34.54], [2.47, 7.89, 32.54], [3.91, 1.97, 32.54], [5.3, 1.97, 30.52], [1.04, 0.02, 30.56], [2.48, 7.85, 28.6], [3.88, 1.97, 28.48], [5.52, 1.97, 26.64], [1.1, 7.79, 26.61]], "largest_force_eV_per_A": 0.043}, "run_times": ["structure search with the learned potential PET-MAD and D3 (118 atoms): 265 s on 16 vCPUs (AMD EPYC).", "r²SCAN+rVV10 potentials and edges of a bulk crystal in our DFT code, 2 runs (4 to 20 atoms): 7 to 13 s each on 16 vCPUs (AMD EPYC, Intel Xeon).", "HSE06 band edges of a bulk crystal in our DFT code (20 atoms): 14 s on 60 vCPUs (AMD EPYC).", "HSE06 band edges of a bulk crystal in our DFT code (4 atoms): 9 s on 16 vCPUs (AMD EPYC).", "r²SCAN+rVV10 relaxation of a slab in our DFT code, 5 runs (48 to 118 atoms): 39 to 633 s each on 16 vCPUs (AMD EPYC, Intel Xeon).", "r²SCAN+rVV10 single point of a slab in our DFT code, 5 runs (48 to 118 atoms): 40 to 237 s each on 16 vCPUs (AMD EPYC, Intel Xeon)."]}